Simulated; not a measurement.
{"material": "Fd-3m LuIr₂(100) on C222₁ Y₃TaO₇(010)", "family": "metals on semiconductors and insulators", "design": {"substrate": "Y3TaO7", "film": "LuIr2", "fit": 1}, "method": "One abrupt interface between two stoichiometric slabs in vacuum, at 0 K, with the film strained to the substrate. Indices are on the axes of each space group's standard setting. Each crystal was relaxed beforehand in r²SCAN+rVV10 in VASP. The learned potential PET-MAD ranked its faces and endings, and with D3 chose the arrangement, and but for magnetic metals and some other magnets set the film's thinning and inner displacements and each slab's far face, which DFT holds as they are. r²SCAN+rVV10 in our DFT code (PAW, 480 eV, dipole correction) relaxed up to 6 Å on each side of the interface, and the same atoms of each slab alone, for up to three pairs of endings. The values are those of the pair with the highest work of separation less the cost of its two cuts, which is the potential's less what the bare slabs gain in DFT. Band edges are those of the unstrained bulk crystals in HSE06, plus any spin–orbit shift from r²SCAN in VASP, lined up by the atoms' potentials in each slab's middle, and followed to the interface along any field there.", "check_against_measurements": {"summary": "The barriers were compared with published measurements on 249 pairs, whatever face was measured and with a pair's two barriers related by its measured gap, and were 0.45 eV off for electrons and 0.53 for holes (root mean square), with the largest misses on wide gaps. Their differences between two substrates under one metal beat predicting none, though for electrons only narrowly without the gaps of over 5 eV, but those between two metals on one substrate didn't: they were 0.44 eV off against 0.38, though 70% of those measured at 0.2 eV or more had the right sign. The works were compared with those of 62 pairs, mostly from liquid drops on ceramics or glass and then raised by 28% (the median by which the solid metals' calculated surface energies exceed their liquids' measured surface tensions), and were 0.76 J/m² too high on average, most of all on nitrides, SiC and diamond, and their differences were worse than predicting none (1.04 against 0.54 J/m²). The dipole is unchecked. Where two metals' barriers were calculated to differ by 0.65 eV or more, the measured difference was typically a third of that, so a ranking of metals is the calculation's, and may not hold in real contacts. The 25 electron barriers that were calculated at 0.6 eV or less, with 1.5 eV or more for holes, were 0.5 eV too low on average. About a fifth of the library was added after this comparison: most of its magnets, ordered alloys and semimetals, every crystal of over 24 atoms, and those with Pr, Nd or a noble gas. Eleven electron barriers with those metals, seven of them Cr's, were then 0.77 eV off, or 0.43 without Cr on BN, which was 2.2 eV too low. Three more were stopped unfinished.", "properties": {"electron barrier": {"bar": "missed, with an error in a change of substrate of 0.63 eV, against a bar of 0.40 and 1.31 for predicting no change", "least_change_taken_as_resolved": "0.65 eV"}, "hole barrier": {"bar": "missed, with an error in a change of substrate of 0.80 eV, against a bar of 0.40 and 1.71 for predicting no change", "least_change_taken_as_resolved": "0.8 eV"}}, "failed": {"a barrier's change between two metals on one substrate": "an error of 0.44 eV, against a bar of 0.40 and 0.38 for predicting no change", "work of separation": "an error in a change of 1.04 J/m², against a bar of 0.45 and 0.54 for predicting no change"}}, "known_limit": "Against measurements of liquid metals on crystals with a gap, this method's works of separation did worse than predicting no change. They are those of ideal, clean faces, and can be many times the measured ones, above all on diamond, SiC and nitrides. Where our DFT code holds a lanthanide's 4f shell in the core, it uses pslibrary's PAW files with an added f projector. That projector was set by agreement with VASP, so a repeat in VASP isn't wholly independent.", "warnings": ["The 4f electrons of Lu are held in the core, as for a trivalent atom, by pslibrary's PAW files with an added f projector that was set by agreement with VASP.", "Nothing tests how far the two crystals would react in time, or whether this interface could be grown. Other faces, endings or oxygen contents can give very different values."], "caution": "Some of these results are doubtful; see the notes after them.", "substrate": {"formula": "Y3TaO7", "space_group": "C222_1", "lattice_lengths_A": [7.451, 10.467, 7.424], "face": "(010)", "cells_in_the_ending": 1, "outer_planes_before_relaxing": "O, Y₂ at 1.3 Å, O₅ at 2.5 Å (the cut goes through a plane of O₆, and leaves it partly filled, with O)", "on_the_relaxed_bare_face": "each element's outermost atom lies at a depth of 0.0 Å for O, 1.2 Å for Y and 3.5 Å for Ta", "hse06_gap_eV": 5.07, "r2scan_rvv10_gap_without_spin_orbit_coupling_eV": 4.06, "spin_orbit_coupling_included": true, "bare_ionisation_energy_eV": 7.0, "bare_electron_affinity_eV": 1.93}, "film": {"formula": "LuIr2", "space_group": "Fd-3m", "lattice_lengths_A": [7.431, 7.431, 7.431], "face": "(100)", "cells_in_the_ending": 1, "outer_planes_before_relaxing": "Lu, Ir₂ at 0.9 Å, Lu at 1.9 Å, Ir₂ at 2.8 Å", "on_the_relaxed_bare_face": "each element's outermost atom lies at a depth of 0.0 Å for Lu and 0.8 Å for Ir", "note": "The lattice lengths are the unstrained crystal's, and the bare levels the strained film's.", "bare_work_function_eV": 3.58}, "fit": "2 cells of LuIr₂(100) on 1 of Y₃TaO₇(010), with [010] along [001], in 55.3 Å² and 130 atoms; the film is strained by +0.3% and −0.1% in the plane and +0.0% along its normal", "values": {"electron_barrier_eV": 0.62, "hole_barrier_eV": 4.44, "work_of_separation_J_per_m2": 2.32, "shortest_distance_across_A": 2.13, "interface_dipole_eV": 1.03}, "standard_errors": {}, "definitions": {"electron_barrier_eV": "The substrate's conduction edge less the Fermi level.", "hole_barrier_eV": "The Fermi level less the substrate's valence edge.", "work_of_separation_J_per_m2": "The energy to part the interface into two relaxed slabs, with the film still strained.", "shortest_distance_across_A": "The shortest distance between an atom of the substrate and one of the film.", "interface_dipole_eV": "How far joining raises the film's levels against the substrate's, from where a common vacuum level puts them."}, "search": ["the learned potential PET-MAD, with D3's dispersion, relaxed 48 placings of 3 pairs of endings, and has a work of separation of 2.40 J/m² for this one", "Y₃TaO₇ ends, before relaxing and in one cell of its face, in O, Y₂ at 1.3 Å, O₅ at 2.5 Å (the cut goes through a plane of O₆, and leaves it partly filled, with O)", "LuIr₂ ends, before relaxing and in one cell of its face, in Lu, Ir₂ at 0.9 Å, Lu at 1.9 Å, Ir₂ at 2.8 Å"], "other_endings": ["in the same DFT with LuIr₂ ending in Ir₂, Lu at 0.9 Å, Ir₂ at 1.9 Å, Lu at 2.8 Å, which ranks 0.97 J/m² behind: electron barrier 2.46 eV, hole barrier 2.61 eV, dipole +0.52 eV and work of separation 1.37 J/m², with a bare work function of 4.91 eV for LuIr₂ and Lu–O nearest across (its joined cell's furthest atom, of O, moved 0.43 Å)", "in the same DFT with LuIr₂ ending in Ir, Lu at 0.9 Å, Ir₂ at 1.9 Å, Lu at 2.8 Å (the cut goes through a plane of Ir₂, and leaves it partly filled, with Ir), which ranks 1.20 J/m² behind: electron barrier 1.99 eV, hole barrier 3.07 eV, dipole +0.16 eV and work of separation 1.34 J/m², with a bare work function of 4.08 eV for LuIr₂ and Lu–O nearest across (its joined cell's furthest atom, of Ir, moved 0.60 Å)"], "bonding": "shortest distance across 2.13 Å (Lu–O, the film's atom first); contacts within 1.17 times their covalent radii and 0.7 Å of both atoms' shortest: Lu–O 9.0 per nm² at 2.13–2.40 Å, Ir–Y 7.2 per nm² at 2.64–3.22 Å", "structure": {"cell_A": [[7.424, 0.0, 0.0], [0.0, 7.451, 0.0], [0.0, 0.0, 50.4]], "symbols": "O Y Y O O O O O O Y Y Ta Ta O O O O O O O Y Y Y Y O O O O O O O Y Y Ta Ta O O O O O O O Y Y Y Y O O O O O O O Y Y Ta Ta O O O O O O O Y Y Y Y O O O O O O O Y Y Ta Ta O O O O O O Y Y O Ir Ir Lu Ir Ir Lu Ir Ir Lu Ir Ir Lu Ir Ir Lu Ir Ir Lu Ir Ir Lu Ir Ir Lu Ir Ir Lu Ir Ir Lu Ir Ir Lu Ir Ir Lu Ir Ir Lu Ir Ir Lu", "substrate_atoms": 88, "positions_from_the_learned_potential_A": [[1.86, 7.44, 7.65], [1.82, 5.82, 8.94], [1.9, 1.61, 8.93], [1.86, 3.72, 9.68], [7.25, 5.87, 9.99], [3.88, 1.57, 9.98], [3.83, 5.86, 9.95], [7.31, 1.58, 9.94], [1.86, 7.45, 10.56], [3.6, 3.93, 11.21], [0.11, 3.52, 11.2], [3.77, 0.02, 11.12], [7.37, 7.42, 11.12], [5.57, 7.45, 11.89], [0.18, 1.53, 12.49], [3.53, 5.93, 12.5], [3.42, 1.3, 12.58], [0.3, 6.17, 12.59], [5.57, 3.73, 12.3], [1.85, 3.73, 12.56], [5.52, 1.73, 13.6], [5.62, 5.72, 13.6], [1.8, 1.94, 13.96], [1.91, 5.51, 13.97], [5.57, 0.0, 14.96], [1.86, 0.0, 15.06], [7.12, 2.35, 15.08], [4.02, 5.1, 15.08], [3.9, 2.2, 15.13], [7.24, 5.25, 15.13], [1.86, 3.73, 15.71], [3.71, 0.19, 16.42], [0.0, 7.26, 16.42], [3.71, 3.73, 16.42], [0.0, 3.72, 16.42], [5.57, 3.73, 17.12], [0.19, 5.25, 17.7], [3.52, 2.2, 17.7], [3.4, 5.1, 17.75], [0.31, 2.35, 17.75], [5.57, 0.0, 17.77], [1.86, 0.0, 17.87], [5.51, 5.46, 18.85], [5.62, 1.99, 18.85], [1.8, 5.72, 19.22], [1.91, 1.73, 19.22], [5.57, 3.73, 20.2], [1.86, 3.73, 20.3], [7.12, 6.08, 20.31], [4.02, 1.37, 20.31], [3.9, 5.93, 20.36], [7.24, 1.52, 20.36], [1.86, 0.0, 20.94], [3.71, 3.92, 21.65], [0.0, 3.53, 21.65], [3.71, 0.01, 21.65], [0.0, 7.44, 21.65], [5.57, 0.0, 22.35], [0.19, 1.52, 22.94], [3.52, 5.93, 22.94], [3.4, 1.37, 22.98], [0.31, 6.08, 22.98], [5.57, 3.73, 23.0], [1.86, 3.73, 23.1], [5.55, 1.76, 23.97], [5.62, 5.64, 24.11], [1.8, 2.0, 24.4], [1.88, 5.46, 24.48], [5.55, 0.02, 25.3], [1.88, 0.02, 25.66], [7.14, 2.27, 25.55], [3.91, 5.25, 25.74], [3.93, 2.2, 25.5], [7.26, 5.28, 25.77], [1.84, 3.67, 26.12], [3.86, 0.17, 26.67], [7.29, 0.14, 26.6], [3.69, 3.61, 26.84], [0.06, 3.66, 27.05], [5.57, 3.75, 27.3], [0.21, 4.82, 28.65], [3.46, 1.92, 28.03], [3.3, 4.54, 28.51], [0.25, 1.97, 28.04], [5.61, 7.18, 28.08], [5.39, 5.24, 29.18], [6.27, 1.28, 29.62], [5.27, 3.09, 30.22], [3.51, 0.99, 42.75], [5.48, 2.96, 42.74], [4.5, 5.71, 42.07], [5.43, 1.04, 41.01], [3.56, 2.92, 41.02], [2.64, 0.12, 40.16], [7.3, 1.06, 39.2], [5.42, 6.62, 39.19], [4.5, 1.98, 38.26], [1.71, 1.04, 37.33], [3.57, 6.63, 37.33], [6.35, 0.11, 36.4], [3.63, 1.05, 35.45], [5.45, 2.94, 35.41], [4.56, 5.65, 34.57], [5.54, 1.02, 33.56], [3.55, 2.94, 33.56], [2.83, 0.24, 32.71], [0.23, 0.89, 31.89], [5.54, 6.53, 31.7], [3.17, 2.86, 29.93], [7.22, 4.72, 42.75], [1.77, 6.69, 42.74], [0.79, 1.98, 42.07], [1.72, 4.77, 41.01], [7.28, 6.64, 41.02], [6.35, 3.85, 40.16], [3.59, 4.79, 39.2], [1.71, 2.9, 39.19], [0.79, 5.7, 38.26], [5.43, 4.77, 37.33], [7.28, 2.91, 37.33], [2.64, 3.84, 36.4], [7.34, 4.8, 35.57], [1.7, 6.75, 35.45], [0.73, 2.03, 34.58], [1.78, 4.81, 33.78], [7.22, 6.48, 33.64], [5.99, 3.56, 32.27], [3.51, 5.09, 31.85], [1.42, 3.01, 31.94], [0.93, 5.58, 30.76]], "relaxed_positions_A": [[1.86, 7.44, 7.65], [1.82, 5.82, 8.94], [1.9, 1.61, 8.93], [1.86, 3.72, 9.68], [7.25, 5.87, 9.99], [3.88, 1.57, 9.98], [3.83, 5.86, 9.95], [7.31, 1.58, 9.94], [1.86, 7.45, 10.56], [3.6, 3.93, 11.21], [0.11, 3.52, 11.2], [3.77, 0.02, 11.12], [7.37, 7.42, 11.12], [5.57, 7.45, 11.89], [0.18, 1.53, 12.49], [3.53, 5.93, 12.5], [3.42, 1.3, 12.58], [0.3, 6.17, 12.59], [5.57, 3.73, 12.3], [1.85, 3.73, 12.56], [5.52, 1.73, 13.6], [5.62, 5.72, 13.6], [1.8, 1.94, 13.96], [1.91, 5.51, 13.97], [5.57, 0.0, 14.96], [1.86, 0.0, 15.06], [7.12, 2.35, 15.08], [4.02, 5.1, 15.08], [3.9, 2.2, 15.13], [7.24, 5.25, 15.13], [1.86, 3.73, 15.71], [3.71, 0.19, 16.42], [0.0, 7.26, 16.42], [3.71, 3.73, 16.42], [0.0, 3.72, 16.42], [5.57, 3.73, 17.12], [0.19, 5.25, 17.7], [3.52, 2.2, 17.7], [3.4, 5.1, 17.75], [0.31, 2.35, 17.75], [5.57, 0.0, 17.77], [1.86, 0.0, 17.87], [5.51, 5.46, 18.85], [5.62, 1.99, 18.85], [1.8, 5.72, 19.22], [1.91, 1.73, 19.22], [5.57, 3.73, 20.2], [1.86, 3.73, 20.3], [7.12, 6.08, 20.31], [4.02, 1.37, 20.31], [3.9, 5.93, 20.36], [7.24, 1.52, 20.36], [1.86, 0.0, 20.94], [3.71, 3.92, 21.65], [0.0, 3.53, 21.65], [3.71, 0.01, 21.65], [0.0, 7.44, 21.65], [5.57, 0.0, 22.35], [0.19, 1.52, 22.94], [3.52, 5.93, 22.94], [3.4, 1.37, 22.98], [0.31, 6.08, 22.98], [5.57, 3.73, 23.0], [1.86, 3.73, 23.1], [5.55, 1.76, 24.0], [5.62, 5.64, 24.15], [1.8, 2.01, 24.44], [1.87, 5.45, 24.52], [5.55, 0.02, 25.3], [1.88, 0.02, 25.65], [7.16, 2.25, 25.53], [3.91, 5.24, 25.71], [3.92, 2.19, 25.49], [7.27, 5.29, 25.73], [1.84, 3.68, 26.14], [3.87, 0.19, 26.71], [7.28, 0.14, 26.62], [3.7, 3.61, 26.86], [0.06, 3.68, 27.08], [5.58, 3.78, 27.29], [0.23, 4.84, 28.62], [3.5, 1.95, 28.02], [3.29, 4.53, 28.49], [0.22, 1.99, 28.02], [5.62, 7.18, 28.07], [5.35, 5.25, 29.23], [6.25, 1.29, 29.64], [5.27, 3.11, 30.24], [3.5, 0.99, 42.74], [5.47, 2.96, 42.73], [4.49, 5.7, 42.07], [5.42, 1.04, 41.0], [3.55, 2.91, 41.01], [2.63, 0.12, 40.15], [7.29, 1.06, 39.19], [5.41, 6.62, 39.19], [4.49, 1.97, 38.25], [1.7, 1.04, 37.32], [3.56, 6.63, 37.32], [6.34, 0.11, 36.39], [3.6, 1.04, 35.41], [5.43, 2.91, 35.38], [4.54, 5.64, 34.58], [5.51, 0.99, 33.56], [3.53, 2.95, 33.55], [2.81, 0.22, 32.71], [0.22, 0.85, 31.84], [5.55, 6.51, 31.71], [3.17, 2.87, 29.94], [7.21, 4.72, 42.74], [1.76, 6.68, 42.73], [0.78, 1.98, 42.07], [1.71, 4.76, 41.0], [7.27, 6.64, 41.01], [6.35, 3.84, 40.15], [3.58, 4.78, 39.19], [1.7, 2.89, 39.19], [0.78, 5.7, 38.25], [5.42, 4.77, 37.32], [7.27, 2.9, 37.32], [2.63, 3.83, 36.39], [7.3, 4.76, 35.51], [1.7, 6.68, 35.48], [0.74, 2.01, 34.57], [1.72, 4.78, 33.75], [7.25, 6.56, 33.69], [6.02, 3.57, 32.3], [3.5, 5.06, 31.86], [1.42, 3.01, 31.9], [0.93, 5.58, 30.79]], "largest_force_eV_per_A": 0.05}, "notes_on_the_results": {"warnings": ["Y₃TaO₇'s bare levels, and so the dipole, are those of its partly filled plane, and may be far from a real surface's. So may the line-up, where the crystals hardly bond.", "The joined cell has rearranged, moving an atom of Lu in LuIr₂ by 1.8 Å, and another search could end elsewhere."]}, "run_times": ["structure search with the learned potential PET-MAD and D3 (130 atoms): 358 s on 16 vCPUs (AMD EPYC).", "r²SCAN+rVV10 potentials and edges of a bulk crystal in our DFT code (22 atoms): 15 s on 16 vCPUs (AMD EPYC).", "HSE06 band edges of a bulk crystal in our DFT code (22 atoms): 13 s on 60 vCPUs (AMD EPYC).", "r²SCAN+rVV10 relaxation of a slab in our DFT code, 8 runs (42 to 130 atoms): 83 to 4,759 s each on 16 vCPUs (Intel Xeon).", "r²SCAN+rVV10 single point of a slab in our DFT code, 6 runs (42 to 130 atoms): 100 to 4,069 s each on 16 vCPUs (Intel Xeon).", "r²SCAN+rVV10 relaxation of a slab in our DFT code (88 atoms): 62 s on 16 vCPUs (Intel Xeon).", "r²SCAN+rVV10 single point of a slab in our DFT code (88 atoms): 119 s on 16 vCPUs (Intel Xeon)."]}